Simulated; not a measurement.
{"formula": "Ba3ScIrO6", "space_group": "R-3c", "property": "lattice thermal conductivity", "of": {"temperature_K": 600}, "method": {"name": "the phonons' Boltzmann equation with three-phonon, four-phonon and isotope scattering, and wave-like tunnelling between branches, on forces from r²SCAN", "program": "The DFT code, phono3py 4.13 and FourPhonon 1.3, with our own scripts for the force constants", "known_error": "In our test of r²SCAN near 300 K on 44 crystals that are bonded in three dimensions, it lay typically 13% above single crystals' measured values and 50% above polycrystals', and one in ten was off by a factor of 2."}, "notes": ["The crystal is taken as perfectly ordered, and any mixing of its elements on one kind of site, as in a solid solution, would usually lower the conductivity, and greatly if their masses differ widely.", "The conductivity is a mean over directions, for the perfect lattice as it is at 0 K, whether or not that survives to this temperature.", "The force constants were fitted to the forces in 64 randomly displaced supercells, with Born charges found by perturbation theory with r²SCAN.", "The strongest bonds set the cubic forces' share, which says little of a loosely held atom.", "The carriers' medians are weighted by the heat that each mode carries, and that of the free path needn't be the product of the other two. These medians follow whichever modes still carry the heat, so more scattering can raise them.", "Branches are counted from the lowest at each wavevector.", "The phonons' mesh has 375 wavevectors, and a listed mode's share of the heat is that of all its equivalent wavevectors together. The modes nearest Γ also stand for the longer waves that the mesh misses, so their shares, and those of the lowest frequencies, depend on the mesh.", "Tunnelling between branches is in the conductivity, and is left out of the shares of the heat and of the medians.", "Wavevectors q are in the reciprocal axes of the conventional cell.", "The values leave out spin–orbit coupling.", "The remaining notes are on the crystal's structure and ground state.", "In our tests on compounds of Rh, Ir, Pd, Pt or Au with oxygen or a halogen, the gap in r²SCAN was typically 30 to 50% narrower than HSE06's, which may itself be too wide.", "With spin–orbit coupling a gap in r²SCAN is usually too narrow, so it needn't be nearer the real one than the gap without."], "structure": {"cell": {"a": 10.187, "c": 11.353}, "sites": [["Ba", "18e", 0.3679, 0, 0.25], ["Sc", "6a", 0, 0, 0.25], ["Ir", "6b", 0, 0, 0], ["O", "36f", 0.0181, 0.1633, 0.3789]], "relaxed_in": "r²SCAN", "starting_structure": "a guess, made by putting other elements into another crystal's structure, and relaxing or resizing it with learned potentials"}, "values": {"conductivity_W_per_m_K": 3.2, "conductivity_by_axis_W_per_m_K": {"a": 2.5, "b": 2.5, "c": 4.7}, "isotopically_pure_conductivity_W_per_m_K": 3.2, "conductivity_in_100_nm_grains_W_per_m_K": 2.6, "conductivity_by_axis_within_one_100_nm_grain_W_per_m_K": {"a": 2.0, "b": 2.0, "c": 4.0}, "frequency_below_which_heat_is_carried_in_100_nm_grains_cm-1": {"50%": 73, "90%": 258}, "percent_of_heat_by_the_lowest_three_branches_in_100_nm_grains": 55, "lattice_thermal_diffusivity_mm2_per_s": 1.3, "isochoric_heat_capacity_MJ_per_m3_K": 2.55, "heat_carriers": {"median_free_path_nm": 14, "median_speed_km_per_s": 2.6, "median_lifetime_ps": 5.7, "percent_of_heat_capacity_that_carries_half_the_heat": 1.3}, "frequency_below_which_heat_is_carried_cm-1": {"50%": 65, "90%": 228}, "percent_of_heat_by_frequency_cm-1": {"0 to 50": 38, "50 to 100": 32, "100 to 150": 14, "150 to 200": 6, "200 to 250": 2, "250 to 300": 4, "300 to 350": 1, "over 350": 4}, "percent_of_heat_by_branch": {"1": 17, "2": 22, "3": 24, "4": 2, "5": 1, "6": 0, "7 to 66": 34}, "modes_that_carry_the_most_heat": [{"branch": 3, "at": "q = (1/5, 0, 0)", "equivalent_wavevectors": 6, "frequency_cm-1": 38, "speed_km_per_s": 4.9, "lifetime_ps": 16, "percent_of_heat": 5.2}, {"branch": 3, "at": "q = (0, 0, 1/5)", "equivalent_wavevectors": 2, "frequency_cm-1": 33, "speed_km_per_s": 5.4, "lifetime_ps": 32, "percent_of_heat": 3.5}, {"branch": 2, "at": "q = (1/5, 0, 0)", "equivalent_wavevectors": 6, "frequency_cm-1": 20, "speed_km_per_s": 2.7, "lifetime_ps": 26, "percent_of_heat": 2.6}, {"branch": 2, "at": "q = (1/5, 0, 1/5)", "equivalent_wavevectors": 6, "frequency_cm-1": 30, "speed_km_per_s": 3.1, "lifetime_ps": 25, "percent_of_heat": 2.6}, {"branch": 2, "at": "q = (0, 1/5, 1/5)", "equivalent_wavevectors": 6, "frequency_cm-1": 30, "speed_km_per_s": 3.0, "lifetime_ps": 22, "percent_of_heat": 2.2}, {"branch": 3, "at": "q = (0, 1/5, 1/5)", "equivalent_wavevectors": 6, "frequency_cm-1": 46, "speed_km_per_s": 4.6, "lifetime_ps": 9.7, "percent_of_heat": 2.2}, {"branch": 3, "at": "q = (1/5, 0, 1/5)", "equivalent_wavevectors": 6, "frequency_cm-1": 48, "speed_km_per_s": 4.7, "lifetime_ps": 9.1, "percent_of_heat": 2.2}, {"branch": 3, "at": "q = (1/5, 1/5, 1/5)", "equivalent_wavevectors": 12, "frequency_cm-1": 68, "speed_km_per_s": 4.2, "lifetime_ps": 6.4, "percent_of_heat": 2.0}], "heat_capacity_weighted_anharmonic_linewidth_percent_of_frequency": 3.4, "cubic_forces_at_classical_thermal_displacements_percent_of_harmonic": 22, "four_phonon_percent_of_heat_carrying_phonons_scattering": 8, "tunnelling_percent_of_conductivity": 14}, "ground_state": {"method": "r²SCAN", "program": "dft", "energy_above_hull_meV_per_atom": 0, "magnetic_order": "none"}, "notes_on_the_results": {"notes": ["The conductivity would be 8% higher without four-phonon scattering, and unchanged in the relaxation-time approximation.", "Our own correction for the longest sound waves, which phono3py's mesh samples poorly, gives 10% of the conductivity.", "The grains' walls are taken to scatter every phonon. The conductivity in grains includes 0.45 W/(m K) of tunnelling, which was calculated again with the walls' scattering added to the modes' widths. The values by axis within one grain include tunnelling.", "Tunnelling isn't calculated again for the mean values without four-phonon scattering and with one isotope of each element, but is held at 0.45 W/(m K).", "By the fitted force constants, the lowest optical mode at Γ is 87 cm⁻¹, with 99% of its kinetic energy on Ba; and the lowest mode of the waves that double the cell, at q = (1/2, 0, 1/2), is 59 cm⁻¹, moving the atoms mostly perpendicular to c, with 64% of its kinetic energy on Ba, 21% on Ir and 11% on O. A mode can be low because its atoms are heavy, so these shares needn't show which atom is held most loosely.", "A separate calculation of its harmonic spectrum, by frozen waves, found no imaginary mode at its own wavevectors."]}, "run_times": {"this_property": ["Drawing of randomly displaced supercells: 2 s on 4 vCPUs (AMD EPYC).", "r²SCAN single point, 68 runs: from 7 s (66 atoms, 4 k-points) to 44 s (110 atoms, 2×2×2 k-mesh) on 16 vCPUs, summing to 20 min.", "r²SCAN DFPT permittivity and Born charges with their ground state (22 atoms, 54 k-points, further k-points of its own for the field's response): 19 s on 16 vCPUs (AMD EPYC).", "phono3py and FourPhonon, phonon Boltzmann transport with three-phonon scattering and randomly sampled four-phonon processes, after a fit of force constants to given forces (22 atoms, 375 three-phonon q-points): 5.6 min on 16 vCPUs (AMD EPYC).", "Together these used 6.9 vCPU-hours."]}}